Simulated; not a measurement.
{"series": "Guests on sites of Cd at the I2 stacking fault on (0 0 0 1) in wurtzite CdS", "what_changes": "the guest", "about": "These values are gathered from the members' own records, and the series may have further members that aren't given here. A pair of members is compared in the methods that have both. The methods disagree on it if two put it in opposite orders, each by more than any stated margin, and it's otherwise too close to tell if one is within that margin. Signs are counted likewise. A percentage is null where the mean size is within the margin. Agreement between methods doesn't show that they're right.", "quantities": [{"quantity": "the segregation energy on the site nearest the fault's middle, in eV", "methods_and_checks": [{"for": ["Li on a site of Cd, at a charge of −1", "Na on a site of Cd, at a charge of −1", "Cu on a site of Cd, at a charge of −1", "Ag on a site of Cd, at a charge of −1"], "about": "Each energy is against a site far from the fault, and is negative where the fault binds the guest. The fault is polar: in r²SCAN an electron's potential energy steps by −0.079 eV across it, as the height rises towards the cation face. So a negative guest lies 0.079 eV higher anywhere below the fault, until free carriers screen the step. Its energies are shifted to count from the crystal on the other side, with the repeated cell's own field taken out. Every method takes r²SCAN's step, so they agree more than they otherwise would. r²SCAN relaxed a member in the DFT code, with plane waves and PAW, and any other functional is a single point on that structure, scaled to its own volume but for HSE06 and TASK. No segregation energy has been checked against a measurement."}, {"for": ["Be on a site of Cd, neutral", "Mg on a site of Cd, neutral", "Ca on a site of Cd, neutral", "Mn on a site of Cd, neutral", "Co on a site of Cd, neutral", "Zn on a site of Cd, neutral", "Hg on a site of Cd, neutral"], "about": "Each energy is against a site far from the fault, and is negative where the fault binds the guest. r²SCAN relaxed a member in the DFT code, with plane waves and PAW, and any other functional is a single point on that structure, scaled to its own volume but for HSE06 and TASK. No segregation energy has been checked against a measurement."}, {"for": ["Al on a site of Cd, at a charge of +1", "Sc on a site of Cd, at a charge of +1", "Fe on a site of Cd, at a charge of +1", "Ga on a site of Cd, at a charge of +1", "In on a site of Cd, at a charge of +1"], "about": "Each energy is against a site far from the fault, and is negative where the fault binds the guest. The fault is polar: in r²SCAN an electron's potential energy steps by −0.079 eV across it, as the height rises towards the cation face. So a positive guest lies 0.079 eV higher anywhere above the fault, until free carriers screen the step. Its energies are shifted to count from the crystal on the other side, with the repeated cell's own field taken out. Every method takes r²SCAN's step, so they agree more than they otherwise would. r²SCAN relaxed a member in the DFT code, with plane waves and PAW, and any other functional is a single point on that structure, scaled to its own volume but for HSE06 and TASK. No segregation energy has been checked against a measurement."}], "members": [{"member": "Li on a site of Cd, at a charge of −1", "r2SCAN": 0.035, "HSE06": 0.036, "PBEsol": 0.035}, {"member": "Be on a site of Cd, neutral", "r2SCAN": -0.006, "HSE06": -0.003, "PBEsol": -0.007}, {"member": "Na on a site of Cd, at a charge of −1", "r2SCAN": 0.042, "HSE06": 0.041, "PBEsol": 0.043}, {"member": "Mg on a site of Cd, neutral", "r2SCAN": 0.008, "HSE06": 0.009, "PBEsol": 0.008}, {"member": "Al on a site of Cd, at a charge of +1", "r2SCAN": 0.039, "HSE06": 0.041, "PBEsol": 0.039}, {"member": "Ca on a site of Cd, neutral", "r2SCAN": 0.03, "HSE06": 0.028, "PBEsol": 0.032}, {"member": "Sc on a site of Cd, at a charge of +1", "r2SCAN": 0.066, "HSE06": 0.067, "PBEsol": 0.069}, {"member": "Mn on a site of Cd, neutral", "r2SCAN": 0.003, "HSE06": 0.007, "PBEsol": 0.003}, {"member": "Fe on a site of Cd, at a charge of +1", "r2SCAN": 0.04, "HSE06": 0.043, "PBEsol": 0.04}, {"member": "Co on a site of Cd, neutral", "r2SCAN": -0.015, "HSE06": -0.007, "PBEsol": -0.025}, {"member": "Cu on a site of Cd, at a charge of −1", "r2SCAN": 0.019, "HSE06": 0.025, "PBEsol": 0.017}, {"member": "Zn on a site of Cd, neutral", "r2SCAN": -0.002, "HSE06": 0.0, "PBEsol": -0.003}, {"member": "Ga on a site of Cd, at a charge of +1", "r2SCAN": 0.038, "HSE06": 0.04, "PBEsol": 0.037}, {"member": "Ag on a site of Cd, at a charge of −1", "r2SCAN": 0.022, "HSE06": 0.023, "PBEsol": 0.021}, {"member": "In on a site of Cd, at a charge of +1", "r2SCAN": 0.043, "HSE06": 0.044, "PBEsol": 0.043}, {"member": "Hg on a site of Cd, neutral", "r2SCAN": -0.011, "HSE06": -0.01, "PBEsol": -0.009}], "agreement": {"margin": 0.01, "all methods": {"on_each_member's_sign": {"agree": 10, "disagree": 0, "too_close_to_tell": 6}, "on_each_pair's_order": {"agree": 87, "disagree": 0, "too_close_to_tell": 33}}, "HSE06 against r2SCAN": {"on_each_member's_sign": {"agree": 10, "disagree": 0, "too_close_to_tell": 6}, "on_each_pair's_order": {"agree": 88, "disagree": 0, "too_close_to_tell": 32}, "mean_difference": 0.00206, "mean_absolute_difference_as_percent_of_the_mean_size": 9.3, "mean_absolute_difference_in_changes_between_members_as_percent_of_their_mean_size": 9.6}, "PBEsol against r2SCAN": {"on_each_member's_sign": {"agree": 11, "disagree": 0, "too_close_to_tell": 5}, "on_each_pair's_order": {"agree": 89, "disagree": 0, "too_close_to_tell": 31}, "mean_difference": -0.0005, "mean_absolute_difference_as_percent_of_the_mean_size": 5.7, "mean_absolute_difference_in_changes_between_members_as_percent_of_their_mean_size": 9.4}}}, {"quantity": "the segregation energy on the next site, 3.0 Å from the fault's middle, in eV", "methods_and_checks": [{"for": ["Li on a site of Cd, at a charge of −1", "Na on a site of Cd, at a charge of −1", "Cu on a site of Cd, at a charge of −1", "Ag on a site of Cd, at a charge of −1"], "about": "Each energy is against a site far from the fault, and is negative where the fault binds the guest. The fault is polar: in r²SCAN an electron's potential energy steps by −0.079 eV across it, as the height rises towards the cation face. So a negative guest lies 0.079 eV higher anywhere below the fault, until free carriers screen the step. Its energies are shifted to count from the crystal on the other side, with the repeated cell's own field taken out. Every method takes r²SCAN's step, so they agree more than they otherwise would. r²SCAN relaxed a member in the DFT code, with plane waves and PAW, and any other functional is a single point on that structure, scaled to its own volume but for HSE06 and TASK. No segregation energy has been checked against a measurement."}, {"for": ["Be on a site of Cd, neutral", "Mg on a site of Cd, neutral", "Ca on a site of Cd, neutral", "Mn on a site of Cd, neutral", "Co on a site of Cd, neutral", "Zn on a site of Cd, neutral", "Hg on a site of Cd, neutral"], "about": "Each energy is against a site far from the fault, and is negative where the fault binds the guest. r²SCAN relaxed a member in the DFT code, with plane waves and PAW, and any other functional is a single point on that structure, scaled to its own volume but for HSE06 and TASK. No segregation energy has been checked against a measurement."}, {"for": ["Al on a site of Cd, at a charge of +1", "Sc on a site of Cd, at a charge of +1", "Fe on a site of Cd, at a charge of +1", "Ga on a site of Cd, at a charge of +1", "In on a site of Cd, at a charge of +1"], "about": "Each energy is against a site far from the fault, and is negative where the fault binds the guest. The fault is polar: in r²SCAN an electron's potential energy steps by −0.079 eV across it, as the height rises towards the cation face. So a positive guest lies 0.079 eV higher anywhere above the fault, until free carriers screen the step. Its energies are shifted to count from the crystal on the other side, with the repeated cell's own field taken out. Every method takes r²SCAN's step, so they agree more than they otherwise would. r²SCAN relaxed a member in the DFT code, with plane waves and PAW, and any other functional is a single point on that structure, scaled to its own volume but for HSE06 and TASK. No segregation energy has been checked against a measurement."}], "members": [{"member": "Li on a site of Cd, at a charge of −1", "r2SCAN": 0.069, "HSE06": 0.069, "PBEsol": 0.066}, {"member": "Be on a site of Cd, neutral", "r2SCAN": -0.015, "HSE06": -0.014, "PBEsol": -0.017}, {"member": "Na on a site of Cd, at a charge of −1", "r2SCAN": 0.074, "HSE06": 0.074, "PBEsol": 0.074}, {"member": "Mg on a site of Cd, neutral", "r2SCAN": 0.002, "HSE06": 0.002, "PBEsol": 0.002}, {"member": "Al on a site of Cd, at a charge of +1", "r2SCAN": 0.001, "HSE06": 0.001, "PBEsol": 0.002}, {"member": "Ca on a site of Cd, neutral", "r2SCAN": 0.011, "HSE06": 0.01, "PBEsol": 0.014}, {"member": "Sc on a site of Cd, at a charge of +1", "r2SCAN": 0.022, "HSE06": 0.021, "PBEsol": 0.026}, {"member": "Mn on a site of Cd, neutral", "r2SCAN": 0.002, "HSE06": 0.002, "PBEsol": 0.001}, {"member": "Fe on a site of Cd, at a charge of +1", "r2SCAN": 0.01, "HSE06": 0.009, "PBEsol": 0.013}, {"member": "Co on a site of Cd, neutral", "r2SCAN": -0.015, "HSE06": -0.01, "PBEsol": -0.023}, {"member": "Cu on a site of Cd, at a charge of −1", "r2SCAN": 0.057, "HSE06": 0.061, "PBEsol": 0.052}, {"member": "Zn on a site of Cd, neutral", "r2SCAN": -0.005, "HSE06": -0.004, "PBEsol": -0.006}, {"member": "Ga on a site of Cd, at a charge of +1", "r2SCAN": 0.001, "HSE06": 0.002, "PBEsol": 0.002}, {"member": "Ag on a site of Cd, at a charge of −1", "r2SCAN": 0.064, "HSE06": 0.065, "PBEsol": 0.061}, {"member": "In on a site of Cd, at a charge of +1", "r2SCAN": 0.008, "HSE06": 0.008, "PBEsol": 0.01}, {"member": "Hg on a site of Cd, neutral", "r2SCAN": -0.003, "HSE06": -0.003, "PBEsol": -0.003}], "agreement": {"margin": 0.01, "all methods": {"on_each_member's_sign": {"agree": 6, "disagree": 0, "too_close_to_tell": 10}, "on_each_pair's_order": {"agree": 81, "disagree": 0, "too_close_to_tell": 39}}, "HSE06 against r2SCAN": {"on_each_member's_sign": {"agree": 6, "disagree": 0, "too_close_to_tell": 10}, "on_each_pair's_order": {"agree": 81, "disagree": 0, "too_close_to_tell": 39}, "mean_difference": 0.000625, "mean_absolute_difference_as_percent_of_the_mean_size": 4.5, "mean_absolute_difference_in_changes_between_members_as_percent_of_their_mean_size": 5.0}, "PBEsol against r2SCAN": {"on_each_member's_sign": {"agree": 8, "disagree": 0, "too_close_to_tell": 8}, "on_each_pair's_order": {"agree": 83, "disagree": 0, "too_close_to_tell": 37}, "mean_difference": -0.000563, "mean_absolute_difference_as_percent_of_the_mean_size": 10.3, "mean_absolute_difference_in_changes_between_members_as_percent_of_their_mean_size": 10.9}}}]}